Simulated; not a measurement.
{"series": "Adsorption of compounds of Ta on bare bixbyite Y₂O₃(111)", "what_changes": "the ligands", "about": "These values are gathered from the members' own records, and the series may have further members that aren't given here. A pair of members is compared in the methods that have both. The methods disagree on it if two put it in opposite orders, each by more than any stated margin, and it's otherwise too close to tell if one is within that margin. Signs are counted likewise. A percentage is null where the mean size is within the margin. Agreement between methods doesn't show that they're right.", "quantities": [{"quantity": "adsorption energy, in eV", "methods_and_checks": ["Plane-wave PAW DFT, with one adsorbate in a periodic slab's cell. A learned potential proposed the poses, r²SCAN+rVV10 relaxed the best, and the other functionals took its lowest structure, which they relaxed again on metals and left as it was elsewhere, so another form may be lower in them. Each value is for the lowest structure found in which the adsorbate stays whole, counted from the clean slab and the free adsorbate, and is negative for binding. A member that reacted in every start, or in effect in its lowest structure, is missing. Reactions weren't searched for and no barrier was calculated, so a member with no remark on a lower product may be only metastable too. Members can also differ in their cell, as each one's coverage shows, and unlike surfaces in their slab's thickness and in how fully they're ended."], "members": [{"member": "TaCl5", "note": "0.5 per nm²; Ta bonded to the surface's O at 1.88 Å; its class is unchecked against measurements", "r²SCAN+rVV10": -4.15, "rev-vdW-DF2": -3.67, "RPBE-D3": -3.52, "HSE06-D3": -4.47, "ωB97M-V": -4.35}, {"member": "Ta(NMe2)5", "note": "0.5 per nm²; Ta bonded to the surface's O at 2.01 Å; its class is unchecked against measurements", "r²SCAN+rVV10": -2.32, "rev-vdW-DF2": -1.79, "RPBE-D3": -1.85, "HSE06-D3": -2.66, "ωB97M-V": -2.55}, {"member": "Ta(NtBu)(NEt2)3", "note": "0.5 per nm²; Ta bonded to the surface's O at 2.19 Å; its class is unchecked against measurements", "r²SCAN+rVV10": -2.9, "rev-vdW-DF2": -2.33, "RPBE-D3": -2.47, "HSE06-D3": -3.25, "ωB97M-V": -3.17}], "agreement": {"margin": 0.05, "all methods": {"on_each_member's_sign": {"agree": 3, "disagree": 0}, "on_each_pair's_order": {"agree": 3, "disagree": 0}}, "rev-vdW-DF2 against r²SCAN+rVV10": {"on_each_member's_sign": {"agree": 3, "disagree": 0}, "on_each_pair's_order": {"agree": 3, "disagree": 0}, "mean_difference": 0.527, "mean_absolute_difference_as_percent_of_the_mean_size": 16.9, "mean_absolute_difference_in_changes_between_members_as_percent_of_their_mean_size": 4.9}, "RPBE-D3 against r²SCAN+rVV10": {"on_each_member's_sign": {"agree": 3, "disagree": 0}, "on_each_pair's_order": {"agree": 3, "disagree": 0}, "mean_difference": 0.51, "mean_absolute_difference_as_percent_of_the_mean_size": 16.3, "mean_absolute_difference_in_changes_between_members_as_percent_of_their_mean_size": 10.9}, "HSE06-D3 against r²SCAN+rVV10": {"on_each_member's_sign": {"agree": 3, "disagree": 0}, "on_each_pair's_order": {"agree": 3, "disagree": 0}, "mean_difference": -0.337, "mean_absolute_difference_as_percent_of_the_mean_size": 10.8, "mean_absolute_difference_in_changes_between_members_as_percent_of_their_mean_size": 1.6}, "ωB97M-V against r²SCAN+rVV10": {"on_each_member's_sign": {"agree": 3, "disagree": 0}, "on_each_pair's_order": {"agree": 3, "disagree": 0}, "mean_difference": -0.233, "mean_absolute_difference_as_percent_of_the_mean_size": 7.5, "mean_absolute_difference_in_changes_between_members_as_percent_of_their_mean_size": 3.8}}}]}